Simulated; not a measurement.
{"formula": "Ba4Bi2O9", "space_group": "P-1", "property": "band gap", "method": {"name": "HSE06, without phonons or spin–orbit coupling, but for the values that name the coupling", "program": "dft", "known_error": "In our tests on 150 semiconductors to which it gave 1 to 4 eV, HSE06 missed the measured gap by 0.3 eV on average, and was up to about 1 eV too narrow in ionic ones."}, "notes": ["The change that spin–orbit coupling makes to the gap is from HSE06 made self-consistent with it.", "Coordinates of k are in the reciprocal axes of the conventional cell."], "values": {"band_gap_eV": 2.23, "gap_type": "direct", "valence_top_at": "Γ", "conduction_bottom_at": "Γ", "least_direct_gap_eV": 2.23, "band_gap_with_spin_orbit_eV": 2.25, "gap_type_with_spin_orbit": "indirect, but nearly direct", "least_direct_gap_with_spin_orbit_eV": 2.26}, "structure": {"cell": {"a": 6.242, "b": 8.797, "c": 11.012, "alpha": 113.94, "beta": 105.86, "gamma": 90.93}, "sites": [["Ba", "2i", 0.151, 0.3879, 0.3097], ["Ba", "2i", 0.1507, 0.9104, 0.3111], ["Ba", "2i", 0.3263, 0.3265, 0.6594], ["Ba", "2i", 0.4948, 0.7435, 0.9952], ["Bi", "1a", 0, 0, 0], ["Bi", "1c", 0, 0.5, 0], ["Bi", "2i", 0.3484, 0.8445, 0.6771], ["O", "2i", 0.0547, 0.7604, 1.0048], ["O", "2i", 0.0675, 0.8115, 0.5141], ["O", "2i", 0.1261, 0.9347, 0.8263], ["O", "2i", 0.2238, 0.425, 0.8883], ["O", "2i", 0.2553, 0.5732, 0.1871], ["O", "2i", 0.2858, 0.6229, 0.687], ["O", "2i", 0.3267, 0.112, 0.1364], ["O", "2i", 0.4318, 0.2324, 0.4375], ["O", "2i", 0.4349, 0.0906, 0.7291]], "relaxed_in": "r²SCAN", "starting_structure": "a guess, made by putting other elements into another crystal's structure, and relaxing or resizing it with learned potentials"}, "ground_state": {"method": "r²SCAN", "program": "dft", "energy_above_hull_meV_per_atom": 0, "band_gap_eV": 1.36, "band_gap_with_spin_orbit_eV": 1.39, "magnetic_order": "none"}, "notes_on_the_results": {"notes": ["The valence bands are as high at a point near k = (−0.4, 0.4, 0.4), to within 0.01 eV."]}, "run_times": {"this_property": ["HSE06 single point with band energies (30 atoms, 20 k-points, bands at 1 k-point): 31 s on 32 vCPUs (AMD EPYC).", "HSE06 single point with band energies (30 atoms, 12 k-points, bands at 1 k-point): 37 s on 16 vCPUs (AMD EPYC).", "HSE06+SOC single point with band energies (30 atoms, 12 k-points, bands at 1 k-point): 9.9 min on 8 vCPUs (AMD EPYC).", "Together these used 1.8 vCPU-hours."]}}